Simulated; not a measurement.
{"reaction": "Sn(CH3)2(NH2)2 + NH3 → Sn(CH3)(NH2)3 + CH4", "what": "Protolysis in the gas: the NH2 of NH3 takes the place of CH3 on Sn, and that leaves with its H.", "about": "One reaction of two uncharged molecules in the gas. The first is a precursor for atomic layer or chemical vapour deposition, a fragment of one or the product of its earlier exchanges, and the other a co-reactant, etchant, by-product or radical that it may meet. Such reactions run where doses overlap, and are only analogues of those on a surface. The reaction was listed by rule, so the same pair may react faster in another way, and its molecules may never have been made. Each is taken as a monomer, though some, such as BH3 and many of Al's, dimerise. Formulas show which atoms are joined, and no multiple bonds.", "method": {"program": "PySCF 2.15.1, in Gaussian basis sets with density fitting. Elements beyond Kr have scalar-relativistic core potentials, and lighter ones no relativity.", "search": "The learned potential OrbMol-v2 searched each molecule's shapes, conformers and spins. It sought the path from random guesses with the bonds half made, and by drawing the free molecules together, and followed each saddle down on both sides. Isomers of one complex are taken to interconvert freely.", "structures": "The lowest few forms of each molecule and the lowest path's saddles were relaxed in ωB97X-D3(BJ), in def2-TZVP with def2-SVP on C and H. So were that path's intermediates, and the reactants' complex and the deepest one where the potential binds them by over 34 kJ/mol, in one whole spin. That functional also gave the harmonic vibrations (by finite differences), the dipoles, the Mayer bond orders and the Hirshfeld charges, whose free atoms are spherical, spin-restricted Hartree–Fock ones.", "energies": "Single points on those structures in def2-TZVPD, with no counterpoise correction. ωB97M-V is the main method, and each molecule has the spin that is lowest in it. Open shells are unrestricted, and so is a singlet saddle, pair's complex or molecule with a partly filled d shell, where ωB97X-D3(BJ) finds that lower. Those states were tested for stability only in that functional, from which the others start. The d⁰ molecules of Cr, Ru and Os were tested too, unless a doubt says otherwise, but are taken as open shells only where all four functionals prefer that by 8 kJ/mol or more, since exact exchange favours it. Other singlet molecules are restricted and untested. r²SCAN has no exact exchange, and usually puts barriers too low. Spin–orbit coupling is left out, but for the levels of free O, OH and halogen atoms, which are from separate first-order PBE0 runs in our DFT code.", "CCSD(T)": "On restricted Hartree–Fock orbitals with a frozen core, in def2-TZVPP, plus MP2's change on going to def2-QZVPP. It isn't extrapolated to a complete basis. Transition metals' outer s and p shells, and the d shells of Ga to Br and In to I, are correlated in these valence bases with no counterpoise correction, which overbinds their saddles and complexes (by up to 26 kJ/mol, or 39%, in a few tests in MP2).", "thermal_terms": "Ideal gases at 1 bar, of rigid rotors with unscaled harmonic vibrations, each in one conformer. The entropy of modes under about 100 cm⁻¹ is damped by Grimme's formula. All the methods share these terms.", "rates": "Transition-state theory from the free reactants over each saddle, with Eckart's tunnelling. That is in series with their meeting, as hard spheres 5 Å across, and with the products' parting, by detailed balance with such a meeting (or for a single product, with its falling apart at kT/h). They're forward rates, in the limit of high pressure, with any complex in a steady state. An error of 10 kJ/mol changes one eightfold at 300 °C. The shared entropies' error can be tenfold too, and isn't in the spread."}, "known_errors": ["Against measurements on small molecules, ωB97M-V missed three of our five marks. Its reaction enthalpies are off by 7 kJ/mol on average (8%) in 27 cases with no transition metal, which passed, and by 20 (24%) in 14 with one, which missed. Its 16 rates of abstraction are off threefold on average, which passed. Its 12 other rates are off twentyfold, and their changes between like cases by 106%, which missed. The worst are its only two of transition metals: Ti(NMe2)4 with NH3 is ten million times too slow, for no known reason, and Fe(CO)4 with H2, which changes spin, 20,000 times too fast. Its 20 activation energies are off by 7 kJ/mol (42%), which missed. In that order CCSD(T), which lacks that Ti case, is off by 6%, 16%, elevenfold, eightfold and 21%. Four more cases have no calculated rate. Nearly all the rates are of silanes and germanes, and none is of Mo, W, Ru, Rh or Ir, nor of an exchange between centres, a silylation, an addition to an oxo or a transfer of O.", "In 47 random cases with a rate, most of them small, a separate search from other random starts gave one over ten times higher in 1 (2%), by 300,000 times, and over ten times lower in 2.", "DFT refines only the potential's lowest saddle for a stage, unless that fails. "], "molecules": {"Sn(CH3)2(NH2)2": {"spin": "singlet", "reacting_bonds": ["Sn–C 2.12 Å, order 1.06"], "charges_e": ["Sn +0.60"], "dipole_D": 0.83, "symmetry_number": 2}, "NH3": {"spin": "singlet", "reacting_bonds": ["H–N 1.01 Å, order 1.00"], "dipole_D": 1.7, "symmetry_number": 3}, "Sn(CH3)(NH2)3": {"spin": "singlet", "reacting_bonds": ["Sn–N 2.02 Å, order 0.97"], "charges_e": ["Sn +0.64"], "dipole_D": 1.35, "symmetry_number": 1}, "CH4": {"spin": "singlet", "reacting_bonds": ["H–C 1.10 Å, order 1.00"], "dipole_D": 0.0, "symmetry_number": 12}}, "reaction_enthalpy_at_298_K_kJ_mol": {"ωB97M-V": -24.0, "PW6B95-D3(BJ)": -25.0, "PBE0-D3(BJ)": -21.4, "r²SCAN-D4": -27.0, "CCSD(T)": -24.1, "range": "5.6 kJ/mol, 23% of their mean size", "signs": "agree"}, "of_which_zero_point_kJ_mol": 0.0, "reaction_entropy_at_298_K_J_mol_K": -9.7, "ωB97M-V_reaction_free_energy_at_1_bar_kJ_mol": {"100 °C": -20.8, "200 °C": -20.4, "300 °C": -20.1, "400 °C": -19.8}, "paths": [{"whole_spin": "singlet", "tries": 208, "path": "The lowest found. A lower one may exist.", "stages": [{"imaginary_mode_cm-1": "1398i", "enthalpy_over_the_free_reactants_at_298_K_kJ_mol": {"ωB97M-V": 154.9, "PW6B95-D3(BJ)": 155.8, "PBE0-D3(BJ)": 144.9, "r²SCAN-D4": 136.2, "CCSD(T)": 156.2, "range": "20.0 kJ/mol, 13% of their mean size", "signs": "agree"}, "of_which_zero_point_kJ_mol": -4.0, "entropy_at_298_K_J_mol_K": -155.2, "parting": ["Sn–C 2.60 Å, order 0.49", "H–N 1.21 Å, order 0.52"], "forming": ["Sn–N 2.15 Å, order 0.60", "H–C 1.53 Å, order 0.45"], "charge_on_the_first_reactants_atoms_e": -0.11, "structure_Å": "Sn 0.00 0.00 0.00; C -0.98 0.92 2.23; H -1.96 1.30 2.56; H -0.49 0.46 3.11; H -0.39 1.83 1.99; C 1.78 -0.25 1.12; H 2.62 -0.50 0.45; H 1.64 -1.08 1.83; H 2.01 0.66 1.69; N 0.41 -1.18 -1.62; H 1.36 -1.15 -1.96; H -0.22 -1.11 -2.41; N -0.74 1.66 -0.86; H -0.83 2.47 -0.27; H -0.30 1.92 -1.74; N -1.77 -1.07 0.58; H -1.62 -0.23 1.45; H -1.69 -2.05 0.81; H -2.56 -0.92 -0.04"}]}], "rates": {"°C": [100, 200, 300, 400], "log10_rate_constant_cm3_per_molecule_and_s": {"ωB97M-V": [-35.4, -30.9, -27.8, -25.6], "PW6B95-D3(BJ)": [-35.6, -31.0, -27.9, -25.7], "PBE0-D3(BJ)": [-34.0, -29.8, -26.9, -24.8], "r²SCAN-D4": [-32.8, -28.9, -26.1, -24.2], "CCSD(T)": [-35.6, -31.1, -28.0, -25.7], "range": [2.8, 2.2, 1.9, 1.5]}, "ωB97M-V_log10_chance_per_collision": [-26.2, -21.7, -18.7, -16.5], "ωB97M-V_limited_at_300_°C_by": "a saddle", "ωB97M-V_tunnelling_factor_at_the_highest_saddle": [5.1, 2.4, 1.8, 1.5]}, "run_times": ["search over shapes, conformers and spins, with the learned potential OrbMol-v2, 4 runs (4 to 15 atoms): 9 to 77 s each on 4 vCPUs (AMD EPYC, Intel Xeon).", "ωB97X-D3(BJ) relaxations and vibrations, and single points in four functionals, in PySCF, 2 runs (14 to 15 atoms): 304 to 711 s each on 8 vCPUs (AMD EPYC).", "ωB97X-D3(BJ) relaxations and vibrations, and single points in four functionals, in PySCF, 2 runs (4 to 5 atoms): 15 to 16 s each on 4 vCPUs (AMD EPYC).", "search for a reaction's path, with the learned potential OrbMol-v2, 2 runs (19 atoms): 389 to 724 s each on 16 vCPUs (AMD EPYC, Intel Xeon).", "ωB97X-D3(BJ) saddle search and vibrations, and single points in four functionals, in PySCF (19 atoms): 1,590 s on 8 vCPUs (AMD EPYC).", "CCSD(T) in a triple-zeta basis, and MP2 in that and a quadruple-zeta one, in PySCF (19 atoms): 1,722 s on 32 vCPUs (AMD EPYC).", "CCSD(T) in a triple-zeta basis, and MP2 in that and a quadruple-zeta one, in PySCF, 2 runs (14 to 15 atoms): 1,093 to 1,176 s each on 16 vCPUs (AMD EPYC).", "CCSD(T) in a triple-zeta basis, and MP2 in that and a quadruple-zeta one, in PySCF, 2 runs (4 to 5 atoms): 7 to 8 s each on 4 vCPUs (AMD EPYC)."]}